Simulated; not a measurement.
{"formula": "TaAsO4", "space_group": "P-1", "property": "orbital make-up of the electronic states", "method": {"name": "r²SCAN, with Löwdin's projections of the states", "program": "our DFT code", "known_error": "In our tests on 61 crystals, our DFT code and VASP agreed within 0.05 eV on a centre and 1 point on a share nine times in ten, but another choice of orbitals often changes a share by 10 to 60% of itself, and typically moves a centre by 0.1 eV, or by 0.3 for an early metal's d and 0.7 for a metal's p."}, "notes": ["Our DFT code projects the states on free atoms' orbitals, made orthogonal by Löwdin's method, and our own script averages over energy, so counts and shares are approximate.", "A shell's centre is the mean energy of the middle 80% of its filled states, over all its element's atoms, and its marks are the means around their 10% and 90% points. Its count includes its share of the bonds, so a formally empty shell has one too.", "What a shell has below the lowest energy that is counted, as in the 2s bands of N, O and F, is left out, so its count can be short.", "Energies are from the valence-band top, and states are counted down to −12 eV, or −17 for As 4s. A shell may have gaps between its marks, so its centre is a mean and needn't be a level. Weight in a distant band can pull a mark far out, and the centre too.", "The shares of the highest filled and the lowest empty state are means over any states that are degenerate with them. Those within 0.3 eV can differ, since a flatter band nearby can outweigh that state.", "The rest of the states lies in shells that aren't named, such as most elements' outer s, or in no orbital, as between the atoms. Most metals' empty p shells aren't projected on, so their neighbours' counts and shares take in part of that weight.", "These states are calculated without spin–orbit coupling, which would split Ta 5d.", "The remaining notes are on the crystal's structure and ground state.", "In a wide-gap oxide of Ti, V, Nb, Ta, Mo or W, the gap in r²SCAN is typically 0 to 15% below the measured edge of absorption, by our tests."], "values": {"filled_shells": {"Ta 5d": {"electrons_per_atom": 2.3, "centre_eV": -4.52, "lower_mark_eV": -6.3, "upper_mark_eV": -2.4}, "As 4s": {"electrons_per_atom": 1.4, "centre_eV": -6.8, "lower_mark_eV": -10.3, "upper_mark_eV": -0.5}, "As 4p": {"electrons_per_atom": 1.6, "centre_eV": -4.0, "lower_mark_eV": -6.3, "upper_mark_eV": -0.6}, "O 2p": {"electrons_per_atom": 4.9, "centre_eV": -3.38, "lower_mark_eV": -6.3, "upper_mark_eV": -1.3}}, "shares_within_0.3_eV_of_the_valence_band_top_percent": {"O 2p": 59, "As 4s": 19, "As 4p": 18, "Ta 5d": 2, "the rest": 2}, "shares_within_0.3_eV_of_the_conduction_band_bottom_percent": {"Ta 5d": 77, "O 2p": 11, "As 4p": 9, "the rest": 4}, "shares_of_the_highest_filled_state_percent": {"O 2p": 59, "As 4s": 20, "As 4p": 18, "Ta 5d": 1, "the rest": 2}, "shares_of_the_lowest_empty_state_percent": {"Ta 5d": 72, "As 4p": 15, "O 2p": 8, "the rest": 5}}, "structure": {"cell": {"a": 5.475, "b": 7.587, "c": 8.067, "alpha": 102.44, "beta": 91.42, "gamma": 93.42}, "sites": [["Ta", "2i", 0.2328, 0.3364, 0.2002], ["Ta", "2i", 0.2464, 0.3317, 0.6786], ["As", "2i", 0.1294, 0.8633, 0.1376], ["As", "2i", 0.2981, 0.875, 0.6684], ["O", "2i", 0.0189, 0.916, 0.8129], ["O", "2i", 0.0654, 0.8124, 0.3346], ["O", "2i", 0.0695, 0.5477, 0.7512], ["O", "2i", 0.1518, 0.2775, 0.954], ["O", "2i", 0.2684, 0.3392, 0.4534], ["O", "2i", 0.3973, 0.1006, 0.6749], ["O", "2i", 0.4462, 0.5391, 0.2115], ["O", "2i", 0.4864, 0.1609, 0.1769]], "relaxed_in": "r²SCAN", "starting_structure": "a guess, made by putting other elements into another crystal's structure, and relaxing or resizing it with learned potentials"}, "ground_state": {"method": "r²SCAN", "program": "our DFT code", "energy_above_hull_meV_per_atom": 24, "magnetic_order": "none"}, "run_times": {"this_property": ["Our DFT code, r²SCAN single point with density of states (24 atoms, 80 k-points, 560-point k-mesh for the density of states): 81 s on 16 vCPUs (AMD EPYC)."]}}